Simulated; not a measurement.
{"formula": "GdSiTe3", "space_group": "R-3", "property": "orbital make-up of the electronic states", "method": {"name": "r²SCAN+rVV10, with Löwdin's projections of the states", "program": "our DFT code", "known_error": "In our tests on 61 crystals, our DFT code and VASP agreed within 0.05 eV on a centre and 1 point on a share nine times in ten, but another choice of orbitals often changes a share by 10 to 60% of itself, and typically moves a centre by 0.1 eV, or by 0.3 for an early metal's d and 0.7 for a metal's p."}, "notes": ["Our DFT code projects the states on free atoms' orbitals, made orthogonal by Löwdin's method, and our own script averages over energy, so counts and shares are approximate.", "A shell's centre is the mean energy of the middle 80% of its filled states, over all its element's atoms, and its marks are the means around their 10% and 90% points. Its count includes its share of the bonds, so a formally empty shell has one too.", "r²SCAN puts Gd's filled 4f states about 3 eV too high, and its empty ones too low.", "Energies are from the valence-band top, and states are counted down to −12 eV, or −17 for Gd 5d, Si 3p, Te 5s and Te 5p. A shell may have gaps between its marks, so its centre is a mean and needn't be a level. Weight in a distant band can pull a mark far out, and the centre too.", "The shares of the highest filled and the lowest empty state are means over any states that are degenerate with them. Those within 0.3 eV can differ, since a flatter band nearby can outweigh that state.", "The rest of the states lies in shells that aren't named, such as most elements' outer s, or in no orbital, as between the atoms. Most metals' empty p shells aren't projected on, so their neighbours' counts and shares take in part of that weight.", "The d shell of Gd is wide enough to take in part of the neighbours' states, so its weight in the filled states can be too high.", "These states are calculated without spin–orbit coupling, which would split Gd 4f and Te 5p.", "The remaining notes are on the crystal's structure and ground state.", "Without spin–orbit coupling, a narrow gap in r²SCAN+rVV10 of a compound of Sb, Te, Hg or Tl can be too wide as well as too narrow.", "With spin–orbit coupling a gap in r²SCAN+rVV10 is usually too narrow, so it needn't be nearer the real one than the gap without.", "r²SCAN+rVV10 can choose the wrong magnetic order, or give one to a crystal that really has none."], "caution": "The crystal's structure or ground state is in some doubt; see the notes after the results.", "values": {"filled_shells": {"Gd 5d": {"electrons_per_atom": 1.8, "centre_eV": null, "lower_mark_eV": null, "upper_mark_eV": -0.6}, "Gd 4f": {"electrons_per_atom": 7.1, "centre_eV": -5.02, "lower_mark_eV": -5.0, "upper_mark_eV": -5.0}, "Si 3p": {"electrons_per_atom": 2.5, "centre_eV": null, "lower_mark_eV": null, "upper_mark_eV": -1.4}, "Te 5s": {"electrons_per_atom": 1.8, "centre_eV": -10.28, "lower_mark_eV": -11.5, "upper_mark_eV": -6.2}, "Te 5p": {"electrons_per_atom": 4.4, "centre_eV": -1.71, "lower_mark_eV": -3.9, "upper_mark_eV": -0.4}}, "shares_within_0.3_eV_of_the_valence_band_top_percent": {"Te 5p": 83, "Gd 5d": 6, "Si 3p": 3, "Gd 4f": 2, "Te 5s": 1, "the rest": 4}, "shares_within_0.3_eV_of_the_conduction_band_bottom_percent": {"Gd 5d": 60, "Si 3p": 13, "Te 5p": 11, "Gd 4f": 4, "Te 5s": 2, "the rest": 10}, "shares_of_the_highest_filled_state_percent": {"Te 5p": 88, "Si 3p": 3, "Gd 5d": 3, "Te 5s": 1, "Gd 4f": 1, "the rest": 4}, "shares_of_the_lowest_empty_state_percent": {"Gd 5d": 61, "Si 3p": 15, "Te 5p": 11, "Te 5s": 2, "the rest": 11}}, "structure": {"cell": {"a": 7.305, "c": 21.78}, "sites": [["Gd", "6c", 0, 0, 0.1675], ["Si", "6c", 0, 0, 0.447], ["Te", "18f", 0.0028, 0.3294, 0.5891]], "relaxed_in": "r²SCAN+rVV10", "starting_structure": "a guess, made by putting other elements into another crystal's structure, and relaxing or resizing it with learned potentials"}, "ground_state": {"method": "r²SCAN+rVV10", "program": "our DFT code", "energy_above_hull_meV_per_atom": 2, "magnetic_order": "antiferromagnetic"}, "notes_on_the_results": {"notes": ["Part of Gd 5d lies far down, among the s bands, which pull its lower mark down to −8.9 eV, and can pull its centre too, which comes out at −2.21 eV, so neither is given as a value.", "Part of Si 3p lies far down, among the s bands, which pull its lower mark down to −10.4 eV, and can pull its centre too, which comes out at −4.31 eV, so neither is given as a value.", "The remaining notes are on the crystal's structure and ground state.", "The ground state's band edges weren't searched for again with spin–orbit coupling, so its gap with that may be too wide."]}, "run_times": {"this_property": ["Our DFT code, r²SCAN+rVV10 single point with density of states (20 atoms, 48 k-points, 360-point k-mesh for the density of states, spin-polarised): 4.9 min on 16 vCPUs (Intel Xeon)."]}}